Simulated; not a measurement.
{"reaction": "SiCl(CH3)3 + GeH3 → Si(CH3)3 + GeH3Cl", "what": "Abstraction in the gas: GeH3 takes Cl from Si.", "about": "One reaction of two uncharged molecules in the gas. The first is a precursor for atomic layer or chemical vapour deposition, a fragment of one or the product of its earlier exchanges, and the other a co-reactant, etchant, by-product or radical that it may meet. Such reactions run where doses overlap, and are only analogues of those on a surface. The reaction was listed by rule, so the same pair may react faster in another way, and its molecules may never have been made. Each is taken as a monomer, though some, such as BH3 and many of Al's, dimerise. Formulas show which atoms are joined, and no multiple bonds.", "method": {"program": "PySCF 2.15.1, in Gaussian basis sets with density fitting. Elements beyond Kr have scalar-relativistic core potentials, and lighter ones no relativity.", "search": "The learned potential OrbMol-v2 searched each molecule's shapes, conformers and spins. It sought the path from random guesses with the bonds half made, and by drawing the free molecules together, and followed each saddle down on both sides. Isomers of one complex are taken to interconvert freely.", "structures": "The lowest few forms of each molecule and the lowest path's saddles were relaxed in ωB97X-D3(BJ), in def2-TZVP with def2-SVP on C and H. So were that path's intermediates, and the reactants' complex and the deepest one where the potential binds them by over 34 kJ/mol, in one whole spin. That functional also gave the harmonic vibrations (by finite differences), the dipoles, the Mayer bond orders and the Hirshfeld charges, whose free atoms are spherical, spin-restricted Hartree–Fock ones.", "energies": "Single points on those structures in def2-TZVPD, with no counterpoise correction. ωB97M-V is the main method, and each molecule has the spin that is lowest in it. Open shells are unrestricted, and so is a singlet saddle, pair's complex or molecule with a partly filled d shell, where ωB97X-D3(BJ) finds that lower. Those states were tested for stability only in that functional, from which the others start. The d⁰ molecules of Cr, Ru and Os were tested too, unless a doubt says otherwise, but are taken as open shells only where all four functionals prefer that by 8 kJ/mol or more, since exact exchange favours it. Other singlet molecules are restricted and untested. r²SCAN has no exact exchange, and usually puts barriers too low. Spin–orbit coupling is left out, but for the levels of free O, OH and halogen atoms, which are from separate first-order PBE0 runs in our DFT code.", "CCSD(T)": "On restricted Hartree–Fock orbitals with a frozen core, in def2-TZVPP, plus MP2's change on going to def2-QZVPP. It isn't extrapolated to a complete basis. Transition metals' outer s and p shells, and the d shells of Ga to Br and In to I, are correlated in these valence bases with no counterpoise correction, which overbinds their saddles and complexes (by up to 26 kJ/mol, or 39%, in a few tests in MP2).", "thermal_terms": "Ideal gases at 1 bar, of rigid rotors with unscaled harmonic vibrations, each in one conformer. The entropy of modes under about 100 cm⁻¹ is damped by Grimme's formula. All the methods share these terms.", "rates": "Transition-state theory from the free reactants over each saddle, with Eckart's tunnelling. That is in series with their meeting, as hard spheres 5 Å across, and with the products' parting, by detailed balance with such a meeting (or for a single product, with its falling apart at kT/h). They're forward rates, in the limit of high pressure, with any complex in a steady state. An error of 10 kJ/mol changes one eightfold at 300 °C. The shared entropies' error can be tenfold too, and isn't in the spread."}, "known_errors": ["Against measurements on small molecules, ωB97M-V missed three of our five marks. Its reaction enthalpies are off by 7 kJ/mol on average (8%) in 27 cases with no transition metal, which passed, and by 20 (24%) in 14 with one, which missed. Its 16 rates of abstraction are off threefold on average, which passed. Its 12 other rates are off twentyfold, and their changes between like cases by 106%, which missed. The worst are its only two of transition metals: Ti(NMe2)4 with NH3 is ten million times too slow, for no known reason, and Fe(CO)4 with H2, which changes spin, 20,000 times too fast. Its 20 activation energies are off by 7 kJ/mol (42%), which missed. In that order CCSD(T), which lacks that Ti case, is off by 6%, 16%, elevenfold, eightfold and 21%. Four more cases have no calculated rate. Nearly all the rates are of silanes and germanes, and none is of Mo, W, Ru, Rh or Ir, nor of an exchange between centres, a silylation, an addition to an oxo or a transfer of O.", "In 47 random cases with a rate, most of them small, a separate search from other random starts gave one over ten times higher in 1 (2%), by 300,000 times, and over ten times lower in 2.", "DFT refines only the potential's lowest saddle for a stage, unless that fails. "], "molecules": {"SiCl(CH3)3": {"spin": "singlet", "reacting_bonds": ["Si–Cl 2.08 Å, order 1.09"], "charges_e": ["Si +0.39"], "dipole_D": 2.32, "symmetry_number": 3}, "GeH3": {"spin": "doublet", "dipole_D": 0.02, "symmetry_number": 3}, "Si(CH3)3": {"spin": "doublet", "dipole_D": 0.75, "symmetry_number": 3}, "GeH3Cl": {"spin": "singlet", "reacting_bonds": ["Ge–Cl 2.15 Å, order 1.01"], "charges_e": ["Ge +0.33"], "dipole_D": 2.04, "symmetry_number": 3}}, "reaction_enthalpy_at_298_K_kJ_mol": {"ωB97M-V": 95.4, "PW6B95-D3(BJ)": 81.0, "PBE0-D3(BJ)": 79.0, "r²SCAN-D4": 81.6, "CCSD(T)": 84.6, "range": "16.4 kJ/mol, 19% of their mean size", "signs": "agree"}, "of_which_zero_point_kJ_mol": 4.5, "reaction_entropy_at_298_K_J_mol_K": 8.9, "ωB97M-V_reaction_free_energy_at_1_bar_kJ_mol": {"100 °C": 92.2, "200 °C": 91.4, "300 °C": 90.7, "400 °C": 90.1}, "paths": [{"whole_spin": "doublet", "tries": 144, "path": "The lowest found. A lower one may exist.", "stages": [{"saddle_between": "the reactants' complex and the products' complex, by descents in DFT", "imaginary_mode_cm-1": "91i", "enthalpy_over_the_free_reactants_at_298_K_kJ_mol": {"ωB97M-V": 118.0, "PW6B95-D3(BJ)": 99.3, "PBE0-D3(BJ)": 97.7, "r²SCAN-D4": 100.7, "CCSD(T)": 119.2, "range": "21.5 kJ/mol, 20% of their mean size", "signs": "agree"}, "of_which_zero_point_kJ_mol": 7.2, "entropy_at_298_K_J_mol_K": -143.1, "parting": ["Si–Cl 2.60 Å, order 0.41"], "forming": ["Ge–Cl 2.54 Å, order 0.48"], "other_bonds_between_the_two": ["Si–Ge 2.59 Å, order 0.58"], "charge_on_the_first_reactants_atoms_e": -0.06, "spin_on_them": 0.64, "structure_Å": "C 0.00 0.00 0.00; H 0.20 0.49 0.97; H 0.83 -0.70 -0.20; H -0.01 0.75 -0.80; Si -1.61 -0.93 0.09; C -1.66 -1.75 1.79; H -2.62 -2.26 1.97; H -1.53 -0.96 2.55; H -0.85 -2.48 1.92; C -3.16 0.09 -0.08; H -4.03 -0.56 -0.28; H -3.35 0.63 0.86; H -3.08 0.81 -0.91; Cl -1.48 -1.17 -2.49; Ge -1.65 -3.25 -1.05; H -0.20 -3.62 -0.68; H -2.63 -3.79 0.03; H -2.05 -3.94 -2.35"}]}], "rates": {"°C": [100, 200, 300, 400], "log10_rate_constant_cm3_per_molecule_and_s": {"ωB97M-V": [-30.5, -26.9, -24.5, -22.8], "PW6B95-D3(BJ)": [-27.9, -24.8, -22.8, -21.4], "PBE0-D3(BJ)": [-27.6, -24.6, -22.6, -21.2], "r²SCAN-D4": [-28.1, -25.0, -22.9, -21.5], "CCSD(T)": [-30.6, -27.0, -24.6, -22.9], "range": [3.0, 2.4, 2.0, 1.7]}, "ωB97M-V_log10_chance_per_collision": [-21.0, -17.4, -15.1, -13.5], "ωB97M-V_limited_at_300_°C_by": "a saddle", "ωB97M-V_tunnelling_factor_at_the_highest_saddle": [1.0, 1.0, 1.0, 1.0]}, "run_times": ["search over shapes, conformers and spins, with the learned potential OrbMol-v2, 4 runs (4 to 14 atoms): 11 to 29 s each on 4 vCPUs (AMD EPYC, Intel Xeon).", "ωB97X-D3(BJ) relaxations and vibrations, and single points in four functionals, in PySCF (14 atoms): 279 s on 8 vCPUs (Intel Xeon).", "ωB97X-D3(BJ) relaxations and vibrations, and single points in four functionals, in PySCF, 3 runs (4 to 13 atoms): 32 to 464 s each on 4 vCPUs (AMD EPYC).", "search for a reaction's path, with the learned potential OrbMol-v2, 2 runs (18 atoms): 383 to 519 s each on 16 vCPUs (AMD EPYC).", "ωB97X-D3(BJ) saddle search and vibrations, and single points in four functionals, in PySCF (18 atoms): 3,265 s on 8 vCPUs (AMD EPYC).", "CCSD(T) in a triple-zeta basis, and MP2 in that and a quadruple-zeta one, in PySCF (18 atoms): 8,491 s on 32 vCPUs (AMD EPYC).", "CCSD(T) in a triple-zeta basis, and MP2 in that and a quadruple-zeta one, in PySCF, 2 runs (13 to 14 atoms): 504 to 1,891 s each on 16 vCPUs (AMD EPYC).", "CCSD(T) in a triple-zeta basis, and MP2 in that and a quadruple-zeta one, in PySCF, 2 runs (4 to 5 atoms): 41 to 65 s each on 4 vCPUs (AMD EPYC)."]}